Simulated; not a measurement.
{"formula": "Ca2Ni4Ga3Si", "space_group": "P-4m2", "property": "Bader charges", "method": {"name": "r²SCAN, with Bader's analysis of the density", "program": "our DFT code", "known_error": "In our tests on over 100 crystals, our DFT code's and VASP's mean charges of an element differed by 0.01 e in the median, and by about 0.3 e at most, in perchlorates, where our DFT code's match a calculation with all the electrons."}, "notes": ["Sites are numbered by element in the order of the structure's list, and are given only where an element's atoms differ by 0.05 e or more.", "A Bader charge is not an oxidation state: in a salt it's usually smaller, and in an alloy it also counts how the atoms share the space.", "Our own script averages the atoms' charges, and gives any maximum of the density on a bond between two like atoms of a non-metal or metalloid to those atoms.", "Electrons between the atoms, as in an electride, count as an atom's unless the density has a maximum there."], "caution": "The crystal's structure or ground state is in some doubt; see the notes after the results.", "values": {"mean_charges_e": {"Ca": 1.4, "Ni": -0.62, "Ga": -0.07, "Si": -0.09}, "charges_of_unlike_sites_e": {"Ni1": -0.47, "Ni2": -0.46, "Ni3": -0.78, "Ga1": 0.13, "Ga2": -0.17}, "mean_basin_volumes_Å3": {"Ca": 13.0, "Ni": 16.5, "Ga": 17.0, "Si": 17.2}}, "structure": {"cell": {"a": 4.065, "c": 9.709}, "sites": [["Ca", "2g", 0, 0.5, 0.2508], ["Ni", "1a", 0, 0, 0], ["Ni", "1b", 0.5, 0.5, 0], ["Ni", "2g", 0, 0.5, 0.6231], ["Ga", "1c", 0.5, 0.5, 0.5], ["Ga", "2g", 0, 0.5, 0.8721], ["Si", "1d", 0, 0, 0.5]], "relaxed_in": "r²SCAN", "starting_structure": "a guess, made by putting other elements into a known structure and scaling its cell"}, "ground_state": {"method": "r²SCAN", "program": "our DFT code", "energy_above_hull_meV_per_atom": 69, "magnetic_order": "ferromagnetic", "kind_of_order_is_decided_in_this_method": false}, "notes_on_the_results": {"notes": ["The remaining notes are on the crystal's structure and ground state.", "The magnetic order is undecided, since the lowest states are too close to rank with confidence. DFT often gives a metal weak moments that the real one lacks, so this one's may not be real."]}, "run_times": {"this_property": ["Our DFT code, r²SCAN single point with Bader charges (10 atoms, 576 k-points, spin-polarised): 52 s on 16 vCPUs (AMD EPYC)."]}}